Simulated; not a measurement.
{"material": "amorphous Si₇₅Mg₁₆Sc₉ oxynitride with 21% N", "family": "silicate, aluminate and oxynitride glasses", "design": {"Al": 0, "Mg": 16, "Sr": 0, "La": 0, "Y": 0, "Sc": 9, "Ta": 0, "Ti": 0, "nitrogen": 21}, "nominal_atomic_percent": {"Si": 28.58, "Mg": 6.1, "Sc": 3.43, "O": 48.9, "N": 13.0}, "method": "One small cell of this glass, which a learned potential quenched from the melt. r²SCAN in the DFT code relaxed the atoms without spin, in a cell whose volume the potential had set, and HSE06 was run on the result. A gap lies between a cell's highest filled and lowest empty levels at Γ, so tail and defect states count. The formation energy is from the elements' crystals and O₂ and N₂ molecules, with no correction. The quench is many orders of magnitude faster than any real melt's, and the glass has no hydrogen or pores, so a deposited film may be denser or lighter. This composition may crystallise, unmix or lose nitrogen when it is really melted.", "check_against_measurements": "None of these values has been checked against measurements.", "atoms_in_the_cell": {"Mg": 5, "N": 10, "O": 39, "Sc": 2, "Si": 23}, "shows_crystalline_order": false, "formation_energy_ev_per_atom": -2.545, "r2scan_gap_ev": 3.889, "hse06_gap_ev": 4.933, "relaxation": {"converged": true, "steps": 7, "energy_change_ev": -0.103, "largest_force_left_ev_per_angstrom": 0.059}, "structure_from_the_learned_potential": {"cubic_cell_side_angstrom": 10.088, "positions_angstrom": {"Mg": [[9.708, 1.876, 7.148], [0.92, 1.804, 9.776], [1.864, 8.669, 4.554], [9.377, 9.394, 9.341], [1.07, 8.681, 1.898]], "N": [[4.29, 6.462, 2.001], [5.22, 5.005, 4.202], [3.621, 3.86, 2.341], [9.499, 5.516, 3.463], [6.782, 2.568, 4.71], [5.435, 3.973, 6.758], [1.076, 6.477, 8.683], [2.66, 8.067, 0.36], [6.546, 9.836, 4.944], [8.983, 5.275, 0.42]], "O": [[3.622, 7.255, 7.984], [1.0, 1.417, 5.652], [8.007, 2.606, 0.212], [3.56, 3.053, 5.153], [3.362, 2.267, 7.854], [1.594, 5.411, 1.773], [3.254, 9.737, 5.418], [7.576, 4.213, 8.39], [7.051, 6.15, 2.323], [0.619, 0.513, 8.32], [2.238, 5.117, 4.293], [4.256, 1.277, 2.635], [9.952, 6.116, 6.134], [0.689, 9.915, 3.54], [7.404, 10.078, 0.027], [7.659, 5.029, 5.442], [5.247, 1.345, 6.497], [4.939, 0.85, 9.572], [1.179, 7.382, 3.402], [5.672, 7.724, 3.859], [5.125, 3.472, 9.38], [1.081, 8.391, 6.542], [5.777, 5.986, 8.613], [9.745, 0.722, 0.758], [3.241, 8.859, 2.838], [2.877, 2.167, 0.402], [9.067, 7.555, 8.308], [1.7, 2.112, 2.924], [5.869, 7.489, 6.411], [3.195, 5.387, 9.888], [9.785, 7.946, 0.636], [7.817, 3.758, 2.497], [7.956, 1.239, 6.871], [9.39, 2.182, 3.924], [8.102, 7.528, 4.93], [10.004, 3.186, 8.76], [5.815, 8.618, 8.701], [7.541, 1.198, 2.372], [5.27, 8.897, 1.165]], "Sc": [[4.608, 9.924, 3.946], [2.019, 0.117, 6.881]], "Si": [[3.123, 2.256, 2.129], [4.344, 2.672, 6.533], [7.874, 2.426, 3.41], [5.258, 7.339, 7.894], [5.821, 9.635, 9.926], [8.396, 5.226, 2.125], [0.309, 7.171, 7.294], [8.198, 1.167, 0.9], [9.757, 6.681, 9.726], [6.761, 1.166, 5.82], [1.112, 5.808, 3.287], [5.603, 6.276, 3.078], [0.697, 1.35, 4.015], [3.206, 5.252, 1.419], [5.978, 4.414, 8.314], [8.811, 6.063, 4.969], [8.703, 3.84, 9.489], [6.631, 8.195, 5.139], [6.315, 4.157, 5.258], [3.852, 8.093, 1.536], [4.123, 2.205, 9.35], [2.651, 6.851, 9.277], [3.641, 4.279, 4.038]]}}, "structure_relaxed_by_dft": {"cubic_cell_side_angstrom": 10.088, "positions_angstrom": {"Mg": [[9.717, 1.909, 7.137], [0.92, 1.815, 9.778], [1.916, 8.65, 4.506], [9.368, 9.41, 9.309], [1.019, 8.654, 1.895]], "N": [[4.279, 6.469, 2.024], [5.223, 5.01, 4.212], [3.631, 3.864, 2.353], [9.503, 5.517, 3.456], [6.809, 2.556, 4.736], [5.458, 3.991, 6.758], [1.065, 6.482, 8.694], [2.629, 8.026, 0.39], [6.535, 9.83, 4.995], [8.972, 5.273, 0.429]], "O": [[3.623, 7.24, 7.994], [0.982, 1.411, 5.628], [7.971, 2.618, 0.216], [3.594, 3.047, 5.151], [3.366, 2.317, 7.856], [1.595, 5.396, 1.762], [3.248, 9.762, 5.407], [7.603, 4.224, 8.374], [7.059, 6.153, 2.365], [0.644, 0.539, 8.306], [2.245, 5.113, 4.287], [4.273, 1.287, 2.636], [9.957, 6.103, 6.13], [0.697, 9.892, 3.513], [7.374, 0.005, 0.013], [7.671, 5.026, 5.424], [5.254, 1.36, 6.524], [4.902, 0.847, 9.545], [1.2, 7.359, 3.391], [5.671, 7.726, 3.882], [5.176, 3.464, 9.371], [1.066, 8.386, 6.547], [5.793, 5.995, 8.637], [9.712, 0.728, 0.721], [3.269, 8.859, 2.856], [2.888, 2.19, 0.4], [9.053, 7.533, 8.302], [1.707, 2.09, 2.896], [5.879, 7.45, 6.415], [3.217, 5.371, 9.894], [9.747, 7.953, 0.624], [7.807, 3.753, 2.506], [7.966, 1.245, 6.91], [9.396, 2.163, 3.888], [8.115, 7.53, 4.947], [9.995, 3.194, 8.782], [5.789, 8.636, 8.675], [7.53, 1.195, 2.37], [5.236, 8.909, 1.15]], "Sc": [[4.614, 9.926, 3.952], [1.987, 0.113, 6.851]], "Si": [[3.144, 2.263, 2.137], [4.366, 2.694, 6.547], [7.872, 2.416, 3.409], [5.255, 7.329, 7.891], [5.796, 9.637, 9.917], [8.385, 5.22, 2.139], [0.303, 7.163, 7.294], [8.169, 1.171, 0.894], [9.731, 6.691, 9.723], [6.773, 1.157, 5.861], [1.115, 5.796, 3.269], [5.595, 6.283, 3.091], [0.696, 1.324, 3.983], [3.214, 5.254, 1.428], [6.004, 4.431, 8.308], [8.818, 6.067, 4.963], [8.694, 3.835, 9.502], [6.64, 8.194, 5.154], [6.329, 4.157, 5.248], [3.834, 8.094, 1.546], [4.132, 2.232, 9.347], [2.647, 6.826, 9.283], [3.65, 4.288, 4.047]]}}, "run_times": ["a learned potential's quench at 7 K/ps in LAMMPS, 4 melts to a run, 4 runs (399 to 401 atoms): 4,532 to 4,937 s each on 4 vCPUs (AMD EPYC).", "a learned potential's quench of 6 small cells in LAMMPS (81 atoms): 359 s on 4 vCPUs (AMD EPYC).", "r²SCAN relaxation, 6 runs (79 to 84 atoms): 18 to 73 s each on 16 vCPUs (AMD EPYC).", "r²SCAN single point, 6 runs (79 to 84 atoms): 8 to 15 s each on 16 vCPUs (AMD EPYC, Intel Xeon).", "HSE06 single point, 6 runs (79 to 84 atoms): 16 to 28 s each on 16 vCPUs (AMD EPYC, Intel Xeon)."]}